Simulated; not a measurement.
{"subject": "Diffusion of the Al vacancy along the coincidence interface of Al3Sc(111) with two sheets of graphene", "series": ["Vacancies, alone or with a guest, diffusing along the coincidence interface of Al3Sc(111) with two sheets of graphene, in which the moving element changes", "Diffusion of the Al vacancy along interfaces of Al3Sc (L12), in which the liner or cap changes"], "method": "Plane-wave PAW r²SCAN+rVV10, at a cutoff of 390 eV, with no spin–orbit coupling, zero-point energy, tunnelling or entropy. The periodic cell has 136 sites and one defect, 10.0 Å from its images. Its size is fixed, as are the atoms at its second interface, 15.6 Å away through the Al3Sc and 7.0 Å on the other side. The sheets were kept from sliding as a whole. The perfect crystal's cell has 108 sites, and meshes that are about as dense. A learned potential proposed the defect's forms and the hops between them, some of several atoms at once, from 4.5 Å into the Al3Sc, where heights are negative, to 1.0 Å beyond the interface. An optimiser of ours then relaxed on r²SCAN+rVV10's forces the forms that might be lowest, and the forms and saddles of the lowest routes, aiming at 0.03 eV/Å, on 4 k-points and with a Gaussian smearing of 0.25 eV. Those runs had no spin. Hops in which atoms pass from site to site in a ring round the cell, or that take an antisite about half its width from the rest of the defect, were left out. Each relaxed hop was traced from end to end, in steps that move no atom by more than about 1 Å, so a short one may have no points but its ends and its top. No frequencies were calculated. Each energy is a single point on 28 k-points, with a search for lower electronic states, extrapolated from a smearing of 0.15 eV. There the program solves a few k-points and interpolates to the rest, and the search's trials take a coarser mesh. The other methods are such single points on r²SCAN+rVV10's deciding structures, on 28 k-points, scaled to their own volume of Al3Sc: rev-vdW-DF2 (390 eV, lengths × 1.0035) and RPBE+D4 (390 eV, lengths × 0.9961). Lengths, charges and moments are r²SCAN+rVV10's. A route is a chain of hops that carries the defect on without end, at least partly along the named direction, and its migration barrier is its highest point over that defect's lowest form. Either element could hop into the vacancy, making antisites near it (up to three in the search's starts), so the defect is any such group that lacks one Al atom, and it travels whole. Routes that need a second vacancy are left out. The clean interface has the crystal's composition, and a strongly bound defect may mean that a real one doesn't. Each migration barrier counts from the lowest state in its own cell, so where the interface binds the mover it can have a higher one than the crystal and still carry more.", "known_errors": "In random cases without a gap, a second search, twice as hard and on another potential, changed the easiest direction's value by 0.03 eV on average (2% of the mean value), and by over 0.1 eV in 4 of 32, and the other direction's by 0.02 eV on average (1% of the mean value), and by over 0.1 eV in 3 of 32. In tests, mostly of metals' grain boundaries, a new search in a cell of about twice the area changed the easiest direction's value by 0.15 eV on average (8% of the mean value), and by over 0.1 eV in 7 of 12, and the other direction's by 0.13 eV on average (6% of the mean value), and by over 0.1 eV in 3 of 11. One ordered boundary or interface at 0 K isn't a real one, which is more disordered and has many routes. ", "lab_check": "This sort missed its lab check, of activation energies along wires' interfaces. Differences between liners or caps were off by 0.39 eV, or 128% of their measured size. Real liners and caps are often amorphous, and ours are crystals.", "clean_interface": {"method": "r²SCAN+rVV10", "surface_cells_of_wire_and_partner": [3, 16], "angle_between_their_shortest_lattice_vectors_deg": 30.0, "wire_strain_percent": 0, "partner_principal_strains_percent": [1.8, 1.8], "wire_thickness_A": 15.6, "partner_thickness_A": 7.0, "wire_atoms_in_a_full_layer": 12, "wire_atoms_added_at_the_interface": 0, "wires_outer_layers": [{"atoms": 12, "spacing_from_the_partners_first_layer_A": 3.65}], "pairs_across_the_interface": {"Al-C": {"shortest_A": 3.61}, "Sc-C": {"shortest_A": 3.73}}, "work_of_separation_J_m2": 0.34, "work_of_parting_one_layer_within_the_wire_J_m2": 2.62, "found_by": "learned potentials' searches over translations and the number of the wire's formula units, with the lowest forms relaxed in r²SCAN+rVV10. The orientation and termination were chosen, and the interface was kept sharp."}, "in_the_perfect_crystal": [{"defect": "the Al vacancy", "searched": {"PET-MAD": {"starts": 78, "forms": 46, "paths": 24}, "r²SCAN+rVV10": {"forms": 7, "paths": 1}}, "forms": [{"form": "A", "emptiest_Al_site_before_it_was_emptied": {"neighbours_A": {"Sc": [2.89, 2.89, 2.89, 2.89], "Al": [2.89, 2.89, 2.89, 2.89, 2.89, 2.89, 2.89, 2.89]}, "next_atom_beyond_those_A": 4.08, "Voronoi_volume_A3": 17.0}, "nearest_atom_to_that_site_now_A": 2.85, "over_the_lowest_form_eV": {"r²SCAN+rVV10": 0.0}}, {"form": "B", "antisites": ["Sc on Al, 2.9 Å from the empty site"], "element_of_the_empty_site": "Sc", "emptiest_Sc_site_before_it_was_emptied": {"neighbours_A": {"Al": [2.89, 2.89, 2.89, 2.89, 2.89, 2.89, 2.89, 2.89, 2.89, 2.89, 2.89, 2.89]}, "next_atom_beyond_those_A": 4.08, "Voronoi_volume_A3": 17.0}, "nearest_atom_to_that_site_now_A": 2.59, "over_the_lowest_form_eV": {"r²SCAN+rVV10": 1.5}}, {"form": "C", "antisites": ["Sc on Al, 5.0 Å from the empty site"], "element_of_the_empty_site": "Sc", "emptiest_Sc_site_before_it_was_emptied": {"neighbours_A": {"Al": [2.89, 2.89, 2.89, 2.89, 2.89, 2.89, 2.89, 2.89, 2.89, 2.89, 2.89, 2.89]}, "next_atom_beyond_those_A": 4.08, "Voronoi_volume_A3": 17.0}, "nearest_atom_to_that_site_now_A": 2.8, "over_the_lowest_form_eV": {"r²SCAN+rVV10": 1.74}}, {"form": "D", "antisites": ["Al on Sc, 2.9 Å from the empty site", "Sc on Al, 5.8 Å from the empty site"], "element_of_the_empty_site": "Al", "emptiest_Al_site_before_it_was_emptied": {"neighbours_A": {"Sc": [2.89, 2.89, 2.89, 2.89], "Al": [2.89, 2.89, 2.89, 2.89, 2.89, 2.89, 2.89, 2.89]}, "next_atom_beyond_those_A": 4.08, "Voronoi_volume_A3": 17.0}, "nearest_atom_to_that_site_now_A": 2.58, "over_the_lowest_form_eV": {"r²SCAN+rVV10": 2.7}}, {"form": "E", "antisites": ["Al on Sc, 2.9 Å from the empty site", "Sc on Al, 2.9 Å from the empty site"], "element_of_the_empty_site": "Al", "emptiest_Al_site_before_it_was_emptied": {"neighbours_A": {"Sc": [2.89, 2.89, 2.89, 2.89], "Al": [2.89, 2.89, 2.89, 2.89, 2.89, 2.89, 2.89, 2.89]}, "next_atom_beyond_those_A": 4.08, "Voronoi_volume_A3": 17.0}, "nearest_atom_to_that_site_now_A": 2.29, "over_the_lowest_form_eV": {"r²SCAN+rVV10": 2.73}}, {"form": "F", "antisites": ["Al on Sc, 2.9 Å from the empty site", "Sc on Al, 4.1 Å from the empty site"], "element_of_the_empty_site": "Al", "emptiest_Al_site_before_it_was_emptied": {"neighbours_A": {"Sc": [2.89, 2.89, 2.89, 2.89], "Al": [2.89, 2.89, 2.89, 2.89, 2.89, 2.89, 2.89, 2.89]}, "next_atom_beyond_those_A": 4.08, "Voronoi_volume_A3": 17.0}, "nearest_atom_to_that_site_now_A": 2.45, "over_the_lowest_form_eV": {"r²SCAN+rVV10": 2.8}}, {"form": "G", "antisites": ["Al on Sc, 2.9 Å from the empty site", "Sc on Al, 5.0 Å from the empty site"], "element_of_the_empty_site": "Al", "emptiest_Al_site_before_it_was_emptied": {"neighbours_A": {"Sc": [2.89, 2.89, 2.89, 2.89], "Al": [2.89, 2.89, 2.89, 2.89, 2.89, 2.89, 2.89, 2.89]}, "next_atom_beyond_those_A": 4.08, "Voronoi_volume_A3": 17.0}, "nearest_atom_to_that_site_now_A": 2.51, "over_the_lowest_form_eV": {"r²SCAN+rVV10": 2.92}}], "main_hops": [{"hop": 1, "between_forms": ["A", "A"], "atoms_that_move_A": [["Al", 2.83]], "Al_at_the_top": {"neighbours_A": {"Al": [2.54, 2.54, 2.94, 2.95], "Sc": [2.77, 2.77]}, "next_atom_beyond_those_A": 3.43, "Voronoi_volume_A3": 21.5, "Bader_charge_e": -0.72}, "top_over_its_two_ends_eV": {"r²SCAN+rVV10": [1.05, 1.05]}, "top_over_the_lowest_form_eV": {"r²SCAN+rVV10": 1.05}}], "lowest_route_in_any_direction": {"hops_in_a_repeat": 2, "repeat_A": 4.08, "highest_hop": 1, "migration_barrier_eV": {"r²SCAN+rVV10": 1.05, "rev-vdW-DF2": 0.91, "RPBE+D4": 1.01}}}], "at_the_interface": [{"defect": "the Al vacancy", "searched": {"PET-MAD": {"starts": 789, "forms": 260, "paths": 285}, "r²SCAN+rVV10": {"forms": 8, "paths": 4, "further_tops_looked_at": 12}}, "forms": [{"form": "A", "emptiest_Al_site_before_it_was_emptied": {"height_A": -1.79, "neighbours_A": {"Al": [2.83, 2.83, 2.94, 2.94, 2.94, 2.94], "Sc": [2.89, 2.89, 3.02]}, "next_atom_beyond_those_A": 3.89, "Voronoi_volume_A3": 21.3}, "nearest_atom_to_that_site_now_A": 2.82, "over_the_lowest_form_eV": {"r²SCAN+rVV10": 0.0}}, {"form": "B", "emptiest_Al_site_before_it_was_emptied": {"height_A": -1.79, "neighbours_A": {"Al": [2.83, 2.83, 2.94, 2.94, 2.94, 2.94], "Sc": [2.89, 2.89, 3.03]}, "next_atom_beyond_those_A": 3.61, "Voronoi_volume_A3": 21.4}, "nearest_atom_to_that_site_now_A": 2.81, "over_the_lowest_form_eV": {"r²SCAN+rVV10": 0.02}}, {"form": "C", "emptiest_Al_site_before_it_was_emptied": {"height_A": -1.79, "neighbours_A": {"Al": [2.83, 2.83, 2.94, 2.94, 2.94, 2.94], "Sc": [2.89, 2.89, 3.03]}, "next_atom_beyond_those_A": 3.61, "Voronoi_volume_A3": 21.4}, "nearest_atom_to_that_site_now_A": 2.83, "over_the_lowest_form_eV": {"r²SCAN+rVV10": 0.02}}, {"form": "D", "antisites": ["Al on Sc, 2.9 Å from the empty site"], "atoms_between_sites": ["Sc"], "element_of_the_empty_site": "Al", "emptiest_Al_site_before_it_was_emptied": {"height_A": -1.79, "neighbours_A": {"Al": [2.83, 2.83, 2.94, 2.94, 2.94, 2.94], "Sc": [2.89, 2.89, 3.02]}, "next_atom_beyond_those_A": 3.89, "Voronoi_volume_A3": 21.3}, "nearest_atom_to_that_site_now_A": 2.72, "host_atoms_well_off_their_sites": 1, "over_the_lowest_form_eV": {"r²SCAN+rVV10": 0.55}}, {"form": "E", "atoms_between_sites": ["Sc"], "element_of_the_empty_site": "Sc", "emptiest_Sc_site_before_it_was_emptied": {"height_A": -1.93, "neighbours_A": {"Al": [2.86, 2.86, 2.86, 2.89, 2.89, 2.89, 2.89, 2.89, 2.89]}, "next_atom_beyond_those_A": 4.03, "Voronoi_volume_A3": 20.9}, "nearest_atom_to_that_site_now_A": 2.69, "host_atoms_well_off_their_sites": 1, "over_the_lowest_form_eV": {"r²SCAN+rVV10": 0.79}}, {"form": "F", "atoms_between_sites": ["Sc"], "element_of_the_empty_site": "Sc", "emptiest_Sc_site_before_it_was_emptied": {"height_A": -1.93, "neighbours_A": {"Al": [2.86, 2.86, 2.86, 2.89, 2.89, 2.89, 2.89, 2.89, 2.89]}, "next_atom_beyond_those_A": 3.74, "Voronoi_volume_A3": 20.9}, "nearest_atom_to_that_site_now_A": 2.66, "host_atoms_well_off_their_sites": 1, "over_the_lowest_form_eV": {"r²SCAN+rVV10": 0.8}}], "main_hops": [{"hop": 1, "between_forms": ["C", "A"], "atoms_that_move_A": [["Al", 2.9]], "Al_at_the_top": {"height_A": -2.37, "neighbours_A": {"Al": [2.59, 2.64, 2.69, 2.74]}, "next_atom_beyond_those_A": 3.08, "Voronoi_volume_A3": 25.9}, "top": "A saddle that converged only to 0.12 eV/Å.", "top_over_its_two_ends_eV": {"r²SCAN+rVV10": [0.43, 0.45]}, "top_over_the_lowest_form_eV": {"r²SCAN+rVV10": 0.45}}, {"hop": 2, "between_forms": ["B", "A"], "atoms_that_move_A": [["Al", 2.94]], "Al_at_the_top": {"height_A": -2.24, "neighbours_A": {"Al": [2.58, 2.63, 2.71, 2.95], "Sc": [2.94, 3.08]}, "next_atom_beyond_those_A": 3.38, "Voronoi_volume_A3": 26.0}, "top_over_its_two_ends_eV": {"r²SCAN+rVV10": [0.46, 0.47]}, "top_over_the_lowest_form_eV": {"r²SCAN+rVV10": 0.47}}, {"hop": 3, "between_forms": ["B", "A"], "atoms_that_move_A": [["Al", 3.25]], "Al_at_the_top": {"height_A": -1.54, "neighbours_A": {"Al": [2.63], "Sc": [2.72, 2.89]}, "next_atom_beyond_those_A": 3.37, "Voronoi_volume_A3": 28.5}, "top_over_its_two_ends_eV": {"r²SCAN+rVV10": [1.34, 1.36]}, "top_over_the_lowest_form_eV": {"r²SCAN+rVV10": 1.36}}, {"hop": 4, "between_forms": ["C", "A"], "atoms_that_move_A": [["Al", 3.29]], "Al_at_the_top": {"height_A": -1.54, "neighbours_A": {"Al": [2.63], "Sc": [2.72, 2.88]}, "next_atom_beyond_those_A": 3.37, "Voronoi_volume_A3": 28.5}, "top_over_its_two_ends_eV": {"r²SCAN+rVV10": [1.34, 1.36]}, "top_over_the_lowest_form_eV": {"r²SCAN+rVV10": 1.36}}], "lowest_route_along_[10-1]": {"hops_in_a_repeat": 4, "repeat_A": {"[10-1]": 8.66, "[-12-1]": 5.0}, "highest_hop": 4, "migration_barrier_eV": {"r²SCAN+rVV10": 1.36, "rev-vdW-DF2": 1.09, "RPBE+D4": 1.3}}, "lowest_route_along_[-12-1]": {"hops_in_a_repeat": 4, "repeat_A": {"[10-1]": 8.66, "[-12-1]": 5.0}, "highest_hop": 4, "migration_barrier_eV": {"r²SCAN+rVV10": 1.36, "rev-vdW-DF2": 1.09, "RPBE+D4": 1.3}}}], "result": {"in the perfect crystal": {"migration_barrier_eV": {"r²SCAN+rVV10": 1.05, "rev-vdW-DF2": 0.91, "RPBE+D4": 1.01}}, "along [10-1]": {"migration_barrier_eV": {"r²SCAN+rVV10": 1.36, "rev-vdW-DF2": 1.09, "RPBE+D4": 1.3}}, "along [-12-1]": {"migration_barrier_eV": {"r²SCAN+rVV10": 1.36, "rev-vdW-DF2": 1.09, "RPBE+D4": 1.3}}, "segregation_energy_eV_negative_if_bound": {"r²SCAN+rVV10": -0.31, "rev-vdW-DF2": -0.14, "RPBE+D4": -0.48}, "easiest_top_over_the_lowest_state_in_the_perfect_crystal_eV": {"r²SCAN+rVV10": 1.05, "rev-vdW-DF2": 0.95, "RPBE+D4": 0.82}, "easiest_direction_less_the_perfect_crystal_eV": {"r²SCAN+rVV10": 0.31, "rev-vdW-DF2": 0.18, "RPBE+D4": 0.29}, "agreement": "The methods agree on the sign. In r²SCAN+rVV10, rev-vdW-DF2 and RPBE+D4 the migration barrier is higher along the interface. They span 0.13 eV, or 42% of the largest.", "with_the_segregation_energy_counted": {"about": "That difference plus the segregation energy is the change in the activation energy of the flux that this defect carries, while it's dilute and in equilibrium with the perfect crystal. A strongly bound one soon fills its sites, and then gains less. Another defect may carry more.", "easiest_direction_less_the_perfect_crystal_eV": {"r²SCAN+rVV10": -0.01, "rev-vdW-DF2": 0.04, "RPBE+D4": -0.19}, "agreement": "In RPBE+D4 that flux has a lower activation energy along the interface. In r²SCAN+rVV10 and rev-vdW-DF2 the difference is within 0.05 eV of zero. They span 0.23 eV, or 121% of the largest."}, "log10_rates": {"about": "The common logarithm of (kT/h) exp(−E/kT), per second, with that migration barrier as E. The prefactor is assumed, and entropies and correlation are left out, so it may be off by a few powers of ten. It's for a defect that is already there.", "at_100_C": {"easiest direction": {"r²SCAN+rVV10": -5.5, "rev-vdW-DF2": -1.8, "RPBE+D4": -4.7, "spread": 3.7}, "perfect crystal": {"r²SCAN+rVV10": -1.3, "rev-vdW-DF2": 0.6, "RPBE+D4": -0.8, "spread": 1.9}}, "at_400_C": {"easiest direction": {"r²SCAN+rVV10": 3.0, "rev-vdW-DF2": 5.0, "RPBE+D4": 3.4, "spread": 2.0}, "perfect crystal": {"r²SCAN+rVV10": 5.3, "rev-vdW-DF2": 6.3, "RPBE+D4": 5.6, "spread": 1.0}}}}, "structures": {"of": "the Al vacancy, at the interface, relaxed in r²SCAN+rVV10", "cell_A": [[8.6554, 4.9972, 0.0], [-8.6554, 4.9972, 0.0], [0.0, 0.0, 22.6063]], "interface_at_z_A": 11.3, "symbols": "Sc Sc Sc C C C C C C C C C C C C C C C C C C C C C C C C C C C C C C C C Al Al Al Al Al Al Al Al Al Sc Sc Sc Sc Sc Sc Sc Sc Sc Sc Sc Sc Sc Sc Sc C C C C C C C C C C C C C C C C C C C C C C C C C C C C C C C C Al Al Al Al Al Al Al Al Al Al Al Al Al Al Al Al Al Al Al Al Al Al Al Al Al Al Al Al Al Al Al Al Al Al Al Al Al Al Al Al Al Al Al Al", "lowest_form_A": [[7.92, 4.58, 20.22], [5.04, -0.42, 20.22], [2.15, 4.58, 20.22], [6.48, 3.74, 16.47], [5.76, 2.49, 16.47], [4.32, 4.99, 16.45], [3.6, 3.74, 16.47], [4.32, 2.49, 16.47], [3.6, 1.25, 16.48], [2.15, 6.24, 16.47], [1.43, 4.99, 16.48], [2.15, 3.74, 16.48], [1.43, 2.49, 16.48], [2.15, 1.24, 16.47], [1.43, -0.0, 16.48], [8.65, 2.49, 16.48], [7.92, 1.24, 16.48], [8.64, -0.0, 16.48], [7.92, -1.25, 16.47], [8.65, -2.5, 16.47], [7.92, -3.75, 16.47], [8.65, 4.99, 16.48], [7.92, 3.74, 16.48], [6.48, 1.25, 16.48], [5.76, -0.01, 16.48], [6.48, -1.26, 16.47], [5.76, -2.5, 16.45], [6.48, 6.24, 16.45], [5.76, 4.99, 16.45], [4.32, -0.01, 16.48], [3.6, -1.26, 16.47], [4.32, 7.49, 16.45], [3.6, 6.24, 16.45], [2.15, 8.74, 16.47], [1.43, 7.49, 16.47], [0.74, 2.06, 20.08], [2.15, -0.39, 20.08], [6.46, -2.94, 20.09], [6.51, 2.06, 20.08], [7.93, -0.39, 20.08], [3.57, 2.06, 20.08], [3.62, 7.06, 20.09], [5.04, 4.61, 20.09], [0.69, 7.06, 20.08], [2.15, 7.91, 22.59], [7.92, -2.08, 22.59], [5.04, 2.92, 22.59], [5.04, 6.25, 2.31], [2.15, 1.25, 2.31], [7.92, 1.25, 2.32], [7.92, 4.58, 4.69], [5.03, -0.41, 4.69], [2.15, 4.58, 4.69], [2.16, 7.92, 6.99], [7.92, -2.09, 7.1], [5.02, 2.92, 6.99], [5.09, 6.28, 9.43], [2.09, 1.29, 9.43], [7.92, 1.29, 9.37], [6.48, 3.74, 13.12], [5.04, 3.74, 13.12], [4.32, 4.99, 13.11], [2.88, 4.99, 13.12], [4.32, 2.49, 13.12], [2.88, 2.5, 13.11], [2.16, 6.24, 13.13], [0.72, 6.24, 13.14], [2.16, 3.74, 13.12], [0.72, 3.74, 13.11], [2.16, 1.24, 13.09], [0.71, 1.24, 13.08], [8.65, 2.49, 13.13], [7.21, 2.49, 13.13], [8.65, -0.0, 13.13], [7.21, -0.0, 13.13], [8.65, -2.5, 13.09], [7.21, -2.5, 13.09], [8.65, 4.99, 13.1], [7.21, 4.99, 13.09], [6.48, 1.24, 13.14], [5.04, 1.24, 13.13], [6.48, -1.25, 13.11], [5.04, -1.25, 13.12], [6.48, 6.24, 13.08], [5.04, 6.24, 13.08], [4.32, -0.01, 13.12], [2.88, -0.01, 13.11], [4.32, 7.49, 13.1], [2.88, 7.49, 13.12], [2.16, 8.74, 13.12], [0.72, 8.74, 13.12], [3.57, 0.43, 22.52], [5.04, -2.11, 22.52], [0.73, 0.43, 22.52], [0.69, 5.42, 22.52], [2.15, 2.89, 22.52], [6.5, 0.43, 22.52], [6.46, 5.43, 22.52], [7.92, 2.89, 22.52], [3.62, 5.43, 22.52], [6.48, -1.25, 2.32], [7.92, -3.75, 2.33], [3.6, -1.25, 2.31], [3.59, 3.75, 2.31], [5.04, 1.25, 2.31], [0.71, 3.75, 2.32], [0.71, 8.75, 2.32], [2.15, 6.24, 2.31], [6.48, 3.75, 2.32], [0.7, 2.09, 4.69], [2.15, -0.4, 4.69], [6.49, -2.91, 4.69], [6.48, 2.08, 4.67], [7.92, -0.42, 4.7], [3.59, 2.08, 4.67], [3.6, 7.08, 4.67], [5.04, 4.6, 4.69], [0.71, 7.08, 4.67], [3.61, 0.41, 7.1], [5.04, -2.07, 7.08], [0.69, 0.4, 7.09], [0.74, 5.42, 7.06], [2.14, 2.93, 7.08], [6.44, 0.42, 7.07], [6.49, 5.4, 7.09], [7.92, 2.92, 7.05], [3.57, 5.41, 7.1], [6.36, -1.1, 9.44], [3.58, -1.2, 9.52], [3.6, 3.8, 9.52], [5.0, 1.28, 9.52], [0.82, 3.9, 9.44], [0.7, 8.73, 9.47], [2.17, 6.28, 9.52], [6.47, 3.73, 9.47]], "top_of_the_easiest_route_A": [[7.92, 4.58, 20.22], [5.04, -0.42, 20.22], [2.15, 4.58, 20.22], [6.48, 3.74, 16.47], [5.76, 2.49, 16.47], [4.32, 4.99, 16.45], [3.6, 3.74, 16.47], [4.32, 2.49, 16.47], [3.6, 1.25, 16.48], [2.15, 6.24, 16.47], [1.43, 4.99, 16.48], [2.15, 3.74, 16.48], [1.43, 2.49, 16.48], [2.15, 1.24, 16.47], [1.43, -0.0, 16.48], [8.65, 2.49, 16.48], [7.92, 1.24, 16.48], [8.64, -0.0, 16.48], [7.92, -1.25, 16.47], [8.65, -2.5, 16.47], [7.92, -3.75, 16.47], [8.65, 4.99, 16.48], [7.92, 3.74, 16.48], [6.48, 1.25, 16.48], [5.76, -0.01, 16.48], [6.48, -1.26, 16.47], [5.76, -2.5, 16.45], [6.48, 6.24, 16.45], [5.76, 4.99, 16.45], [4.32, -0.01, 16.48], [3.6, -1.26, 16.47], [4.32, 7.49, 16.45], [3.6, 6.24, 16.45], [2.15, 8.74, 16.47], [1.43, 7.49, 16.47], [0.74, 2.06, 20.08], [2.15, -0.39, 20.08], [6.46, -2.94, 20.09], [6.51, 2.06, 20.08], [7.93, -0.39, 20.08], [3.57, 2.06, 20.08], [3.62, 7.06, 20.09], [5.04, 4.61, 20.09], [0.69, 7.06, 20.08], [2.15, 7.91, 22.58], [7.92, -2.08, 22.58], [5.04, 2.91, 22.58], [5.04, 6.25, 2.3], [2.15, 1.25, 2.31], [7.92, 1.25, 2.3], [7.92, 4.59, 4.67], [5.03, -0.41, 4.69], [2.15, 4.58, 4.7], [2.15, 7.94, 6.98], [7.94, -2.08, 6.98], [5.06, 2.94, 6.97], [4.97, 6.17, 9.4], [2.08, 1.22, 9.43], [7.82, 1.25, 9.4], [6.48, 3.74, 13.13], [5.04, 3.74, 13.12], [4.32, 4.99, 13.1], [2.88, 4.99, 13.12], [4.32, 2.49, 13.12], [2.88, 2.49, 13.12], [2.15, 6.24, 13.13], [0.71, 6.24, 13.13], [2.15, 3.74, 13.13], [0.71, 3.74, 13.13], [2.15, 1.24, 13.11], [0.71, 1.24, 13.12], [8.65, 2.49, 13.14], [7.2, 2.49, 13.13], [8.65, -0.01, 13.14], [7.2, -0.01, 13.13], [8.64, -2.5, 13.13], [7.2, -2.51, 13.12], [8.65, 4.99, 13.13], [7.2, 4.99, 13.12], [6.48, 1.24, 13.13], [5.04, 1.24, 13.13], [6.48, -1.26, 13.13], [5.04, -1.26, 13.12], [6.48, 6.24, 13.11], [5.04, 6.24, 13.1], [4.32, -0.01, 13.12], [2.88, -0.01, 13.12], [4.32, 7.49, 13.11], [2.88, 7.49, 13.12], [2.15, 8.74, 13.13], [0.71, 8.74, 13.13], [3.58, 0.43, 22.52], [5.04, -2.11, 22.52], [0.73, 0.43, 22.52], [0.69, 5.42, 22.52], [2.15, 2.88, 22.52], [6.5, 0.43, 22.52], [6.46, 5.43, 22.52], [7.92, 2.88, 22.52], [3.62, 5.42, 22.52], [6.47, -1.24, 2.31], [7.92, -3.75, 2.31], [3.6, -1.24, 2.31], [3.59, 3.75, 2.31], [5.04, 1.25, 2.31], [0.71, 3.75, 2.31], [0.71, 8.75, 2.3], [2.16, 6.24, 2.31], [6.48, 3.75, 2.31], [0.72, 2.08, 4.67], [2.15, -0.4, 4.67], [6.48, -2.91, 4.66], [6.48, 2.08, 4.66], [7.92, -0.41, 4.67], [3.59, 2.08, 4.67], [3.6, 7.08, 4.68], [5.04, 4.59, 4.65], [0.71, 7.09, 4.66], [3.61, 0.44, 7.12], [5.03, -2.08, 7.08], [0.67, 0.4, 7.08], [0.7, 5.42, 7.08], [2.18, 2.93, 7.12], [6.46, 0.4, 7.06], [6.48, 5.42, 7.05], [7.92, 2.93, 7.05], [3.56, 5.41, 7.06], [6.45, -1.34, 9.48], [7.88, -3.73, 9.49], [3.59, -1.3, 9.48], [4.42, 2.58, 9.76], [0.66, 3.78, 9.49], [0.69, 8.72, 9.5], [2.05, 6.28, 9.49], [6.68, 3.88, 9.38]]}, "run_times": ["r²SCAN+rVV10 stresses of the perfect crystal, for its lattice, in the DFT code (4 atoms): 7 s on 16 vCPUs (AMD EPYC).", "search for forms and paths on the learned potential PET-MAD (135 atoms): 6,559 s on 16 vCPUs (AMD EPYC).", "r²SCAN+rVV10 relaxations of forms, paths and saddles in the DFT code, 18 runs (107 to 135 atoms): 45 to 859 s each on 8 vCPUs (AMD EPYC, AMD EPYC 9755, Intel Xeon).", "search for forms and paths on the learned potential PET-MAD, 7 runs (107 to 135 atoms): 2 to 950 s each on 8 vCPUs (AMD EPYC).", "r²SCAN+rVV10 single point, with a search for lower electronic states, in the DFT code, 11 runs (135 to 136 atoms): 237 to 1,993 s each on 16 vCPUs (AMD EPYC, AMD EPYC 9755, Intel Xeon, Intel Xeon 6975P-C).", "rev-vdW-DF2 stresses of the perfect crystal, for its lattice, in the DFT code (4 atoms): 7 s on 16 vCPUs (AMD EPYC).", "rev-vdW-DF2 single point, with a search for lower electronic states, in the DFT code, 4 runs (135 atoms): 218 to 401 s each on 16 vCPUs (Intel Xeon).", "RPBE+D4 stresses of the perfect crystal, for its lattice, in the DFT code (4 atoms): 8 s on 16 vCPUs (AMD EPYC).", "RPBE+D4 single point, with a search for lower electronic states, in the DFT code, 4 runs (135 atoms): 109 to 180 s each on 16 vCPUs (AMD EPYC, Intel Xeon).", "rev-vdW-DF2 single point, with a search for lower electronic states, in the DFT code (136 atoms): 17 s on one H200.", "RPBE+D4 single point, with a search for lower electronic states, in the DFT code (136 atoms): 14 s on one H200.", "r²SCAN+rVV10 single point, with a search for lower electronic states, in the DFT code, 9 runs (107 to 108 atoms): 174 to 378 s each on 8 vCPUs (AMD EPYC, Intel Xeon).", "rev-vdW-DF2 single point, with a search for lower electronic states, in the DFT code, 3 runs (107 to 108 atoms): 97 to 129 s each on 8 vCPUs (AMD EPYC).", "RPBE+D4 single point, with a search for lower electronic states, in the DFT code, 3 runs (107 to 108 atoms): 89 to 118 s each on 8 vCPUs (AMD EPYC)."]}